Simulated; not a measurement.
{"formula": "BaSrP2O7", "space_group": "Pnma", "property": "elastic stiffness", "method": {"name": "r²SCAN, from the stresses under strains of about 1% with the atoms relaxed, at 0 K", "program": "dft", "known_error": "In our tests of r²SCAN on semiconductors and insulators without moments, the bulk modulus was typically 6% from the measured one (167 crystals), and the shear modulus 4%, mostly too high (57)."}, "notes": ["The constants are the independent ones, in Voigt's notation, with x along a and y in the plane of a and b.", "The first three moduli are a polycrystal's, as Hill's means of Reuss's and Voigt's bounds, and they give the sound speeds and the Debye temperature. The hydrostatic bulk modulus is a single crystal's, in the limit of zero pressure. The minimum conductivity is Cahill's estimate of what vibrations alone would carry in the same solid fully disordered, at high temperature, and isn't the crystal's.", "An elastically stable crystal can still have unstable vibrations.", "The remaining notes are on the crystal's structure and ground state.", "The gap in r²SCAN is typically 20 to 30% too narrow, by our tests."], "structure": {"cell": {"a": 9.104, "b": 5.592, "c": 13.399}, "sites": [["Ba", "4c", 0.1571, 0.25, 0.2406], ["Sr", "4c", 0.1321, 0.25, 0.9115], ["P", "4c", 0.044, 0.25, 0.6787], ["P", "4c", 0.2884, 0.25, 0.5333], ["O", "4c", 0.1204, 0.25, 0.5699], ["O", "4c", 0.2826, 0.25, 0.4203], ["O", "4c", 0.3806, 0.25, 0.8419], ["O", "8d", 0.0932, 0.0275, 0.7353], ["O", "8d", 0.1354, 0.5254, 0.0724]], "relaxed_in": "r²SCAN", "starting_structure": "a guess, made by putting other elements into another crystal's structure, and relaxing or resizing it with learned potentials"}, "values": {"bulk_modulus_GPa": 61.5, "shear_modulus_GPa": 30.9, "young_modulus_GPa": 79.3, "poisson_ratio": 0.29, "elastically_stable": true, "elastic_constants_GPa": {"C11": 130, "C12": 40.3, "C13": 39.4, "C22": 101, "C23": 36.7, "C33": 95.0, "C44": 29.5, "C55": 29.2, "C66": 27.0}, "density_g_per_cm3": 3.88, "hydrostatic_bulk_modulus_GPa": 61.0, "bulk_modulus_bounds_GPa": [61.0, 62.1], "shear_modulus_bounds_GPa": [30.6, 31.1], "universal_anisotropy_index": 0.11, "bulk_over_shear_modulus": 1.99, "young_moduli_along_x_y_z_GPa": [107, 81.6, 76.3], "linear_compressibilities_along_x_y_z_per_TPa": [3.83, 5.94, 6.64], "longitudinal_sound_speed_km_per_s": 5.14, "transverse_sound_speed_km_per_s": 2.82, "mean_sound_speed_km_per_s": 3.14, "debye_temperature_K": 375, "minimum_lattice_thermal_conductivity_W_per_m_K": 0.96}, "ground_state": {"method": "r²SCAN", "program": "dft", "energy_above_hull_meV_per_atom": 0, "magnetic_order": "none"}, "run_times": {"this_property": ["r²SCAN relaxation in a fixed cell for the elastic constants, 7 runs (44 atoms, 36 k-points): from 19 s (3 steps) to 1.8 min (7 steps) on 16 vCPUs, summing to 6.4 min."]}}